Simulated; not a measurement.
{"formula": "Ca13Sc6F43", "space_group": "R3", "property": "magnetic ground state among collinear orders", "method": {"name": "r²SCAN", "program": "dft", "known_error": "On insulators without a U in our tests, it told rightly whether a magnet has a net moment or is an antiferromagnet in 124 of 135, missed measured ordered moments by 0.4 μB on average, and gave an order to 9 of 22 that really have none. Its competing phases and elements may have used any of our builds. Put on one zero, their energies agreed within 0.13 meV per atom in nine of ten, but about one magnetic run in fifty ended in another state."}, "notes": ["The moments are spins alone, and a site's is that within a sphere whose radius is about 0.4 of its atom's shortest bond.", "A label such as Sc1 counts that element's sites, in the structure's order."], "caution": "Some of these results are doubtful; see the notes after them.", "values": {"magnetic_order": "ferromagnetic", "kind_of_order_is_decided_in_this_method": false, "net_moment_μB_per_formula_unit": 1.0, "magnetisation_T": 0.016, "site_moments_μB": {"Sc1": 0.13, "Sc2": 0.09}, "list_of_orders": [{"order": "parallel spins", "energy_meV_per_magnetic_atom": 0}, {"order": "no moments", "energy_meV_per_magnetic_atom": 18.8}]}, "structure": {"cell": {"a": 16.482, "c": 9.395}, "sites": [["Ca", "3a", 0, 0, 0], ["Ca", "9b", 0.0321, 0.7644, 0.3166], ["Ca", "9b", 0.0692, 0.5065, 0.6411], ["Ca", "9b", 0.0975, 0.398, 0.2973], ["Ca", "9b", 0.1741, 0.7697, 0.6402], ["Sc", "9b", 0.0167, 0.8701, 0.6461], ["Sc", "9b", 0.1411, 0.0161, 0.3036], ["F", "3a", 0, 0, 0.4273], ["F", "9b", 0.0128, 0.909, 0.2229], ["F", "9b", 0.0173, 0.88, 0.8853], ["F", "9b", 0.0308, 0.7509, 0.5694], ["F", "9b", 0.0374, 0.756, 0.0613], ["F", "9b", 0.0692, 0.5025, 0.8882], ["F", "9b", 0.0713, 0.5167, 0.3917], ["F", "9b", 0.0817, 0.1899, 0.468], ["F", "9b", 0.0879, 0.3841, 0.5505], ["F", "9b", 0.0874, 0.3899, 0.0453], ["F", "9b", 0.1033, 0.0124, 0.6943], ["F", "9b", 0.1456, 0.0179, 0.063], ["F", "9b", 0.169, 0.7655, 0.3935], ["F", "9b", 0.1895, 0.1129, 0.4712], ["F", "9b", 0.1829, 0.7778, 0.889]], "relaxed_in": "r²SCAN", "starting_structure": "a guess, made by putting other elements into another crystal's structure, and relaxing or resizing it with learned potentials"}, "ground_state": {"method": "r²SCAN", "program": "dft", "energy_above_hull_meV_per_atom": 8}, "notes_on_the_results": {"notes": ["By their coarse meshes of k-points, the list's energies can be several meV off.", "The magnetic order is undecided, since no order with opposed spins was tried. The values are for parallel spins. The pairs that F bridges at over 140° are Sc–F–Sc at 3.97 Å (144°).", "This is the lowest state found from two collinear starts. The list's distances and energies, per Sc, are from rougher runs with fewer k-points, on the structure relaxed from parallel spins. With the two compared states relaxed and with the full k-points, the best other state lies 18.7 meV per Sc higher.", "In r²SCAN, a gap as narrow as this crystal's is often half the real one, or less."]}}